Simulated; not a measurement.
{"subject": "Diffusion of Ge in place of Si, with one Si vacancy, at charge 0, along the Σ5 (310)[001] symmetric tilt boundary of Si (diamond)", "series": ["Vacancies, alone or with a guest, diffusing along the Σ5 (310)[001] symmetric tilt boundary of Si (diamond), in which the moving element or its charge changes", "Diffusion of Ge in place of Si, with one Si vacancy, at charge 0, along grain boundaries of Si (diamond), in which the boundary changes"], "method": "Plane-wave PAW r²SCAN, at a cutoff of 360 eV, with no spin–orbit coupling, zero-point energy, tunnelling or entropy. The periodic cell has 144 sites and one defect, 10.2 Å from its images. Its size is fixed, as are the atoms at its second boundary, 15.6 Å away. The perfect crystal's cell has 216 sites, and meshes that are about as dense. A learned potential proposed the defect's forms and the hops between them, some of several atoms at once, within about 4.5 Å of the boundary. An optimiser of ours then relaxed on r²SCAN's forces the forms that might be lowest, and the forms and saddles of the lowest routes, aiming at 0.03 eV/Å, on 6 k-points and with a Gaussian smearing of 0.01 eV. Those runs had no spin. It passed by those of the host's hops that the potential, corrected by the case's DFT results, put about 0.3 eV or more under their route's top. For some lesser hop it found only a path that stays under the route's top, and no saddle. Hops in which atoms pass from site to site in a ring round the cell were left out. Each relaxed hop was traced from end to end, in steps that move no atom by more than about 0.7 Å, so a short one may have no points but its ends and its top. No frequencies were calculated. Each energy is a single point on 6 k-points, with a search for lower electronic states, extrapolated from a smearing of 0.01 eV. In the hybrids that search is the program's lighter one. The other methods are such single points on r²SCAN's deciding structures, on 6 k-points, scaled to their own volume of Si: HSE06 (300 eV, lengths × 0.999), DD-PBE0 (300 eV, lengths × 1.0024) and PBEsol (300 eV, lengths × 0.9978). Lengths, charges and moments are r²SCAN's. DD-PBE0 is a dielectric-dependent hybrid, whose share of exact exchange, 0.085, is one over r²SCAN's electronic permittivity of the host. Levels are means over the k-points, counted from the perfect crystal's valence edge. One with little share near the defect is the host's. A route is a chain of hops that carries Ge on without end, at least partly along the named direction, and its migration barrier is its highest point over that defect's lowest form. A guest and its vacancy or extra atom travel together, within about half the cell's width, so routes on which they part are left out. Each migration barrier counts from the lowest state in its own cell, so where the boundary binds the mover it can have a higher one than the crystal and still carry more.", "known_errors": "In random cases with a gap, a second search, twice as hard and on another potential, changed the easiest direction's value by 0.14 eV on average (10% of the mean value), and by over 0.1 eV in 2 of 12, and the other direction's by 0.05 eV on average (3% of the mean value), and by over 0.1 eV in 1 of 10. In tests, mostly of metals' grain boundaries, a new search in a cell of about twice the area changed the easiest direction's value by 0.15 eV on average (8% of the mean value), and by over 0.1 eV in 7 of 12, and the other direction's by 0.13 eV on average (6% of the mean value), and by over 0.1 eV in 3 of 11. One ordered boundary or interface at 0 K isn't a real one, which is more disordered and has many routes.", "lab_check": "Too few measurements could be compared to pass or fail our migration barriers in semiconductors. The mean error of r²SCAN was 1.39 eV for 5 activation energies of guests in polycrystalline Si, two of them of one guest (51% of their size, with 4 of ours too low). A dopant's measured one includes the cost of forming the defect that carries it, which a migration barrier doesn't. Counted instead from the dopant on its site, as we did only afterwards, As's two values are 30 and 33% too low.", "clean_boundary": {"method": "r²SCAN", "crystal": "diamond", "sigma": 5, "disorientation_deg": 36.87, "energy_J_m2": 0.403, "excess_volume_A": 0.14, "work_of_separation_J_m2": 2.89, "roomiest_hole_radius_A": 2.53, "roomiest_hole_radius_in_the_bulk_A": 2.36, "repeat_in_coincidence_cells": 1, "found_by": "A search of 964 trials on interatomic potentials, ranked by the learned PET-MAD, varied the grains' slide, the boundary's number of atoms and its repeat, at the crystal's composition. r²SCAN relaxed the lowest candidates, and this is the lowest of those that ended soundly, or the simplest that ties with it."}, "gap_of_the_perfect_crystal_eV": {"r²SCAN": 0.77, "HSE06": 1.13, "DD-PBE0": 0.99, "PBEsol": 0.47}, "doubts": ["Some of these results are doubtful; see the notes after them."], "in_the_perfect_crystal": [{"defect": "Ge in place of Si, with one Si vacancy", "searched": {"PET-MAD": {"starts": 21, "forms": 9, "paths": 45}, "r²SCAN": {"forms": 5, "paths": 3, "further_tops_looked_at": 11}}, "forms": [{"form": "A", "Ge": {"neighbours_A": {"Si": [2.4, 2.4, 2.53]}, "next_atom_beyond_those_A": 3.11, "Voronoi_volume_A3": 23.1, "from_the_nearest_Si_site_A": 0.4, "Bader_charge_e": -0.2}, "emptiest_Si_site_before_it_was_emptied": {"neighbours_A": {"Si": [2.36, 2.36, 2.36, 2.36]}, "next_atom_beyond_those_A": 3.85, "Voronoi_volume_A3": 20.2}, "nearest_atom_to_that_site_now_A": 2.07, "Ge_to_that_A": 2.07, "levels": {"r²SCAN": {"highest_filled": {"eV": -0.03, "share_near_the_defect": 0.26}, "lowest_empty": {"eV": 0.55, "share_near_the_defect": 0.47}}, "HSE06": {"highest_filled": {"eV": 0.01, "share_near_the_defect": 0.29}, "lowest_empty": {"eV": 0.88, "share_near_the_defect": 0.49}}}, "over_the_lowest_form_eV": {"r²SCAN": 0.0}}, {"form": "B", "Ge": {"neighbours_A": {"Si": [2.39, 2.39, 2.4, 2.4]}, "next_atom_beyond_those_A": 3.79, "Voronoi_volume_A3": 20.9, "from_the_nearest_Si_site_A": 0.06, "Bader_charge_e": -0.38}, "emptiest_Si_site_before_it_was_emptied": {"neighbours_A": {"Si": [2.36, 2.36, 2.36, 2.36]}, "next_atom_beyond_those_A": 3.85, "Voronoi_volume_A3": 20.2}, "nearest_atom_to_that_site_now_A": 2.09, "Ge_to_that_A": 4.46, "levels": {"r²SCAN": {"highest_filled": {"eV": -0.06, "share_near_the_defect": 0.22}, "lowest_empty": {"eV": 0.59, "share_near_the_defect": 0.42}}}, "over_the_lowest_form_eV": {"r²SCAN": 0.2}}, {"form": "C", "Ge": {"neighbours_A": {"Si": [2.38, 2.39, 2.4, 2.4]}, "next_atom_beyond_those_A": 3.73, "Voronoi_volume_A3": 20.8, "from_the_nearest_Si_site_A": 0.05, "Bader_charge_e": -0.38}, "emptiest_Si_site_before_it_was_emptied": {"neighbours_A": {"Si": [2.36, 2.36, 2.36, 2.36]}, "next_atom_beyond_those_A": 3.85, "Voronoi_volume_A3": 20.2}, "nearest_atom_to_that_site_now_A": 2.05, "Ge_to_that_A": 3.84, "levels": {"r²SCAN": {"highest_filled": {"eV": -0.05, "share_near_the_defect": 0.23}, "lowest_empty": {"eV": 0.58, "share_near_the_defect": 0.4}}}, "over_the_lowest_form_eV": {"r²SCAN": 0.21}}], "main_hops": [{"hop": 1, "between_forms": ["A", "A"], "atoms_that_move_A": [["Ge", 1.76]], "Ge_at_the_top": {"neighbours_A": {"Si": [2.75, 2.76, 2.76, 2.77, 2.78, 2.79]}, "next_atom_beyond_those_A": 4.02, "Voronoi_volume_A3": 21.4, "Bader_charge_e": -0.03, "moment_muB": 0.04}, "levels": {"r²SCAN": {"highest_filled": {"eV": 0.14, "share_near_the_defect": 0.34}, "lowest_empty": {"eV": 0.4, "share_near_the_defect": 0.46}, "cell_moment_muB": 2.0}}, "top_over_its_two_ends_eV": {"r²SCAN": [0.3, 0.3]}, "top_over_the_lowest_form_eV": {"r²SCAN": 0.3}}, {"hop": 2, "between_forms": ["C", "B"], "atoms_that_move_A": [["Si", 1.84]], "Si_at_the_top": {"neighbours_A": {"Si": [2.67, 2.68, 2.68, 2.72, 2.75, 2.75]}, "next_atom_beyond_those_A": 4.0, "Voronoi_volume_A3": 20.2, "Bader_charge_e": 0.09, "moment_muB": 0.07}, "levels": {"r²SCAN": {"highest_filled": {"eV": 0.07, "share_near_the_defect": 0.33}, "lowest_empty": {"eV": 0.25, "share_near_the_defect": 0.47}, "cell_moment_muB": 2.0}, "HSE06": {"highest_filled": {"eV": 0.1, "share_near_the_defect": 0.35}, "lowest_empty": {"eV": 0.51, "share_near_the_defect": 0.5}, "cell_moment_muB": 2.0}}, "top_over_its_two_ends_eV": {"r²SCAN": [0.31, 0.32]}, "top_over_the_lowest_form_eV": {"r²SCAN": 0.52}}], "lowest_route_in_any_direction": {"hops_in_a_repeat": 10, "repeat_A": 3.85, "highest_hop": 2, "migration_barrier_eV": {"r²SCAN": 0.52, "HSE06": 0.61, "DD-PBE0": 0.57, "PBEsol": 0.34}}}], "at_the_boundary": [{"defect": "Ge in place of Si, with one Si vacancy", "searched": {"PET-MAD": {"starts": 250, "forms": 277, "paths": 425}, "r²SCAN": {"forms": 92, "paths": 42, "further_tops_looked_at": 71}}, "forms": [{"form": "A", "Ge": {"height_A": 0.76, "neighbours_A": {"Si": [2.42, 2.43, 2.51, 2.68]}, "next_atom_beyond_those_A": 3.5, "Voronoi_volume_A3": 23.5, "from_the_nearest_Si_site_A": 0.42}, "emptiest_Si_site_before_it_was_emptied": {"height_A": 1.89, "neighbours_A": {"Si": [2.33, 2.34, 2.38, 2.38]}, "next_atom_beyond_those_A": 3.49, "Voronoi_volume_A3": 20.6}, "nearest_atom_to_that_site_now_A": 2.04, "Ge_to_that_A": 2.16, "levels": {"r²SCAN": {"highest_filled": {"eV": -0.4, "share_near_the_defect": 0.08}, "lowest_empty": {"eV": 0.89, "share_near_the_defect": 0.38}}, "HSE06": {"highest_filled": {"eV": -0.39, "share_near_the_defect": 0.09}, "lowest_empty": {"eV": 1.28, "share_near_the_defect": 0.36}}}, "over_the_lowest_form_eV": {"r²SCAN": 0.0}}, {"form": "B", "Ge": {"height_A": 1.11, "neighbours_A": {"Si": [2.44, 2.44, 2.47, 2.65]}, "next_atom_beyond_those_A": 3.4, "Voronoi_volume_A3": 23.3, "from_the_nearest_Si_site_A": 0.37}, "emptiest_Si_site_before_it_was_emptied": {"height_A": 1.89, "neighbours_A": {"Si": [2.33, 2.34, 2.38, 2.38]}, "next_atom_beyond_those_A": 3.49, "Voronoi_volume_A3": 20.6}, "nearest_atom_to_that_site_now_A": 2.07, "Ge_to_that_A": 2.18, "levels": {"r²SCAN": {"highest_filled": {"eV": -0.41, "share_near_the_defect": 0.07}, "lowest_empty": {"eV": 0.91, "share_near_the_defect": 0.36}}, "HSE06": {"highest_filled": {"eV": -0.4, "share_near_the_defect": 0.08}, "lowest_empty": {"eV": 1.29, "share_near_the_defect": 0.35}}}, "over_the_lowest_form_eV": {"r²SCAN": 0.01}}, {"form": "C", "Ge": {"height_A": 3.17, "neighbours_A": {"Si": [2.42, 2.42, 2.51, 2.68]}, "next_atom_beyond_those_A": 3.24, "Voronoi_volume_A3": 22.7, "from_the_nearest_Si_site_A": 0.44}, "emptiest_Si_site_before_it_was_emptied": {"height_A": 1.89, "neighbours_A": {"Si": [2.33, 2.34, 2.38, 2.38]}, "next_atom_beyond_those_A": 3.49, "Voronoi_volume_A3": 20.6}, "nearest_atom_to_that_site_now_A": 2.03, "Ge_to_that_A": 2.09, "levels": {"r²SCAN": {"highest_filled": {"eV": -0.4, "share_near_the_defect": 0.1}, "lowest_empty": {"eV": 0.9, "share_near_the_defect": 0.38}}}, "over_the_lowest_form_eV": {"r²SCAN": 0.03}}, {"form": "D", "Ge": {"height_A": 0.42, "neighbours_A": {"Si": [2.38, 2.39, 2.39]}, "next_atom_beyond_those_A": 3.45, "Voronoi_volume_A3": 25.7, "from_the_nearest_Si_site_A": 0.17, "moment_muB": 0.35}, "emptiest_Si_site_before_it_was_emptied": {"height_A": 0.91, "neighbours_A": {"Si": [2.34, 2.38, 2.38, 2.44]}, "next_atom_beyond_those_A": 3.48, "Voronoi_volume_A3": 21.2}, "nearest_atom_to_that_site_now_A": 2.1, "Ge_to_that_A": 2.46, "levels": {"r²SCAN": {"highest_filled": {"eV": -0.29, "share_near_the_defect": 0.37}, "lowest_empty": {"eV": 0.5, "share_near_the_defect": 0.57}}}, "over_the_lowest_form_eV": {"r²SCAN": 0.87}}, {"form": "E", "Ge": {"height_A": 1.86, "neighbours_A": {"Si": [2.41, 2.43, 2.52]}, "next_atom_beyond_those_A": 3.07, "Voronoi_volume_A3": 24.6, "from_the_nearest_Si_site_A": 0.37, "Bader_charge_e": -0.18}, "emptiest_Si_site_before_it_was_emptied": {"height_A": 0.99, "neighbours_A": {"Si": [2.33, 2.34, 2.36, 2.39]}, "next_atom_beyond_those_A": 3.49, "Voronoi_volume_A3": 20.0}, "nearest_atom_to_that_site_now_A": 1.98, "Ge_to_that_A": 2.21, "levels": {"r²SCAN": {"highest_filled": {"eV": -0.37, "share_near_the_defect": 0.09}, "lowest_empty": {"eV": 0.58, "share_near_the_defect": 0.47}}}, "over_the_lowest_form_eV": {"r²SCAN": 0.9}}, {"form": "F", "Ge": {"height_A": 2.07, "neighbours_A": {"Si": [2.43, 2.45, 2.54, 2.85]}, "next_atom_beyond_those_A": 3.39, "Voronoi_volume_A3": 22.2, "from_the_nearest_Si_site_A": 0.56, "Bader_charge_e": -0.19}, "emptiest_Si_site_before_it_was_emptied": {"height_A": 2.74, "neighbours_A": {"Si": [2.32, 2.33, 2.33, 2.36]}, "next_atom_beyond_those_A": 3.48, "Voronoi_volume_A3": 19.4}, "nearest_atom_to_that_site_now_A": 1.92, "Ge_to_that_A": 1.92, "levels": {"r²SCAN": {"highest_filled": {"eV": -0.35, "share_near_the_defect": 0.19}, "lowest_empty": {"eV": 0.68, "share_near_the_defect": 0.43}}}, "over_the_lowest_form_eV": {"r²SCAN": 0.94}}, {"form": "G", "Ge": {"height_A": 0.99, "neighbours_A": {"Si": [2.35, 2.35, 2.38, 2.4]}, "next_atom_beyond_those_A": 3.47, "Voronoi_volume_A3": 20.0, "from_the_nearest_Si_site_A": 0.1}, "emptiest_Si_site_before_it_was_emptied": {"height_A": 2.74, "neighbours_A": {"Si": [2.32, 2.33, 2.33, 2.36]}, "next_atom_beyond_those_A": 3.48, "Voronoi_volume_A3": 19.4}, "nearest_atom_to_that_site_now_A": 1.94, "Ge_to_that_A": 4.59, "levels": {"r²SCAN": {"highest_filled": {"eV": -0.35, "share_near_the_defect": 0.19}, "lowest_empty": {"eV": 0.66, "share_near_the_defect": 0.43}}}, "over_the_lowest_form_eV": {"r²SCAN": 1.19}}, {"form": "H", "Ge": {"height_A": 1.07, "neighbours_A": {"Si": [2.31, 2.37, 2.37]}, "next_atom_beyond_those_A": 3.08, "Voronoi_volume_A3": 25.6, "from_the_nearest_Si_site_A": 0.77}, "emptiest_Si_site_before_it_was_emptied": {"height_A": 0.38, "neighbours_A": {"Si": [2.36, 2.37, 2.38, 2.44]}, "next_atom_beyond_those_A": 3.49, "Voronoi_volume_A3": 21.2}, "nearest_atom_to_that_site_now_A": 1.72, "Ge_to_that_A": 3.21, "host_atoms_well_off_their_sites": 1, "levels": {"r²SCAN": {"highest_filled": {"eV": 0.02, "share_near_the_defect": 0.39}, "lowest_empty": {"eV": 0.57, "share_near_the_defect": 0.56}}}, "over_the_lowest_form_eV": {"r²SCAN": 1.35}}, {"form": "I", "Ge": {"height_A": 0.81, "neighbours_A": {"Si": [2.41, 2.42, 2.49]}, "next_atom_beyond_those_A": 2.92, "Voronoi_volume_A3": 23.6, "from_the_nearest_Si_site_A": 0.39}, "emptiest_Si_site_before_it_was_emptied": {"height_A": 1.69, "neighbours_A": {"Si": [2.37, 2.37, 2.38, 2.39]}, "next_atom_beyond_those_A": 3.66, "Voronoi_volume_A3": 21.2}, "nearest_atom_to_that_site_now_A": 2.13, "Ge_to_that_A": 2.19, "levels": {"r²SCAN": {"highest_filled": {"eV": -0.37, "share_near_the_defect": 0.13}, "lowest_empty": {"eV": 0.53, "share_near_the_defect": 0.47}}}, "over_the_lowest_form_eV": {"r²SCAN": 1.57}}, {"form": "J", "Ge": {"height_A": 2.07, "neighbours_A": {"Si": [2.38, 2.41, 2.43, 2.48]}, "next_atom_beyond_those_A": 3.58, "Voronoi_volume_A3": 21.9, "from_the_nearest_Si_site_A": 0.25, "Bader_charge_e": -0.35}, "emptiest_Si_site_before_it_was_emptied": {"height_A": 4.37, "neighbours_A": {"Si": [2.35, 2.36, 2.37, 2.39]}, "next_atom_beyond_those_A": 3.75, "Voronoi_volume_A3": 20.3}, "nearest_atom_to_that_site_now_A": 1.22, "Ge_to_that_A": 3.55, "host_atoms_well_off_their_sites": 1, "levels": {"r²SCAN": {"highest_filled": {"eV": 0.16, "share_near_the_defect": 0.28}, "lowest_empty": {"eV": 0.85, "share_near_the_defect": 0.32}}}, "over_the_lowest_form_eV": {"r²SCAN": 2.01}}], "main_hops": [{"hop": 1, "between_forms": ["H", "D"], "atoms_that_move_A": [["Ge", 3.23], ["Si", 0.87]], "Ge_at_the_top": {"height_A": 0.48, "neighbours_A": {"Si": [2.63, 2.65, 2.71, 2.83, 2.96, 3.13]}, "next_atom_beyond_those_A": 3.38, "Voronoi_volume_A3": 22.9}, "levels": {"r²SCAN": {"highest_filled": {"eV": -0.18, "share_near_the_defect": 0.44}, "lowest_empty": {"eV": 0.35, "share_near_the_defect": 0.53}}}, "top_over_its_two_ends_eV": {"r²SCAN": [0.86, 1.33]}, "top_over_the_lowest_form_eV": {"r²SCAN": 2.2}}, {"hop": 2, "between_forms": ["one that isn't listed", "one that isn't listed"], "atoms_that_move_A": [["Si", 2.24], ["Si", 1.94], ["Si", 1.7], ["Si", 0.87]], "Si_at_the_top": {"height_A": 3.28, "neighbours_A": {"Si": [2.54, 2.55, 2.64, 2.67]}, "next_atom_beyond_those_A": 3.11, "Voronoi_volume_A3": 21.0, "Bader_charge_e": 0.06, "moment_muB": 0.05}, "levels": {"r²SCAN": {"highest_filled": {"eV": 0.14, "share_near_the_defect": 0.64}, "lowest_empty": {"eV": 0.42, "share_near_the_defect": 0.66}, "cell_moment_muB": 1.33}}, "top_over_the_lowest_form_eV": {"r²SCAN": 2.25}}, {"hop": 3, "between_forms": ["one that isn't listed", "one that isn't listed"], "atoms_that_move_A": [["Ge", 1.94], ["Si", 0.91]], "Ge_at_the_top": {"height_A": 0.29, "neighbours_A": {"Si": [2.46, 2.67, 2.73, 2.77]}, "next_atom_beyond_those_A": 3.49, "Voronoi_volume_A3": 25.1, "moment_muB": 0.05}, "levels": {"r²SCAN": {"highest_filled": {"eV": -0.02, "share_near_the_defect": 0.49}, "lowest_empty": {"eV": 0.32, "share_near_the_defect": 0.48}}}, "top_over_the_lowest_form_eV": {"r²SCAN": 2.28}}, {"hop": 4, "between_forms": ["I", "G"], "atoms_that_move_A": [["Si", 2.17], ["Si", 1.75]], "Si_at_the_top": {"height_A": 2.57, "neighbours_A": {"Si": [2.68, 2.7, 2.73, 2.79, 2.8], "Ge": [2.77]}, "next_atom_beyond_those_A": 4.0, "Voronoi_volume_A3": 21.2, "Bader_charge_e": 0.07, "moment_muB": 0.04}, "levels": {"r²SCAN": {"highest_filled": {"eV": 0.04, "share_near_the_defect": 0.58}, "lowest_empty": {"eV": 0.23, "share_near_the_defect": 0.55}, "cell_moment_muB": 1.33}, "HSE06": {"highest_filled": {"eV": 0.28, "share_near_the_defect": 0.61}, "lowest_empty": {"eV": 0.49, "share_near_the_defect": 0.57}, "cell_moment_muB": 1.33}}, "top_over_its_two_ends_eV": {"r²SCAN": [0.76, 1.14]}, "top_over_the_lowest_form_eV": {"r²SCAN": 2.33}}, {"hop": 5, "between_forms": ["I", "E"], "atoms_that_move_A": [["Ge", 2.06]], "Ge_at_the_top": {"height_A": 1.35, "neighbours_A": {"Si": [2.62, 2.76, 2.79, 2.79, 2.83, 3.12]}, "next_atom_beyond_those_A": 3.48, "Voronoi_volume_A3": 22.7, "Bader_charge_e": -0.04, "moment_muB": -0.0}, "levels": {"r²SCAN": {"highest_filled": {"eV": -0.17, "share_near_the_defect": 0.4}, "lowest_empty": {"eV": 0.23, "share_near_the_defect": 0.47}}, "HSE06": {"highest_filled": {"eV": -0.1, "share_near_the_defect": 0.42}, "lowest_empty": {"eV": 0.5, "share_near_the_defect": 0.48}}}, "top_over_its_two_ends_eV": {"r²SCAN": [0.77, 1.44]}, "top_over_the_lowest_form_eV": {"r²SCAN": 2.34}}, {"hop": 6, "between_forms": ["one that isn't listed", "one that isn't listed"], "atoms_that_move_A": [["Si", 2.22]], "Si_at_the_top": {"height_A": 1.38, "neighbours_A": {"Si": [2.47, 2.48]}, "next_atom_beyond_those_A": 2.73, "Voronoi_volume_A3": 23.7}, "levels": {"r²SCAN": {"highest_filled": {"eV": -0.01, "share_near_the_defect": 0.45}, "lowest_empty": {"eV": 0.3, "share_near_the_defect": 0.55}}, "HSE06": {"highest_filled": {"eV": 0.09, "share_near_the_defect": 0.46}, "lowest_empty": {"eV": 0.61, "share_near_the_defect": 0.57}}}, "top_over_the_lowest_form_eV": {"r²SCAN": 2.37}}, {"hop": 7, "between_forms": ["J", "F"], "atoms_that_move_A": [["Si", 2.23], ["Si", 2.13], ["Si", 1.98], ["Si", 1.19]], "Si_at_the_top": {"height_A": 4.86, "neighbours_A": {"Si": [2.64, 2.65, 2.71, 2.73, 2.79, 2.85]}, "next_atom_beyond_those_A": 3.9, "Voronoi_volume_A3": 20.6, "Bader_charge_e": 0.06, "moment_muB": 0.02}, "levels": {"r²SCAN": {"highest_filled": {"eV": 0.14, "share_near_the_defect": 0.61}, "lowest_empty": {"eV": 0.3, "share_near_the_defect": 0.64}, "cell_moment_muB": 0.67}, "HSE06": {"highest_filled": {"eV": 0.34, "share_near_the_defect": 0.63}, "lowest_empty": {"eV": 0.57, "share_near_the_defect": 0.66}, "cell_moment_muB": 0.67}}, "top_over_its_two_ends_eV": {"r²SCAN": [0.37, 1.44]}, "top_over_the_lowest_form_eV": {"r²SCAN": 2.38}}], "lowest_route_along_[001]": {"hops_in_a_repeat": 19, "repeat_A": {"[001]": 5.44, "[1-30]": 0.0}, "highest_hop": 7, "migration_barrier_eV": {"r²SCAN": 2.38, "HSE06": 2.64, "DD-PBE0": 2.38, "PBEsol": 2.03}}, "lowest_route_along_[1-30]": {"hops_in_a_repeat": 28, "repeat_A": {"[001]": 0.0, "[1-30]": 8.61}, "highest_hop": 5, "migration_barrier_eV": {"r²SCAN": 2.34, "HSE06": 2.58, "DD-PBE0": 2.33, "PBEsol": 1.96}}}], "result": {"in the perfect crystal": {"migration_barrier_eV": {"r²SCAN": 0.52, "HSE06": 0.61, "DD-PBE0": 0.57, "PBEsol": 0.34}}, "along [001]": {"migration_barrier_eV": {"r²SCAN": 2.38, "HSE06": 2.64, "DD-PBE0": 2.38, "PBEsol": 2.03}}, "along [1-30]": {"migration_barrier_eV": {"r²SCAN": 2.34, "HSE06": 2.58, "DD-PBE0": 2.33, "PBEsol": 1.96}}, "segregation_energy_eV_negative_if_bound": {"r²SCAN": -1.66, "HSE06": -1.82, "DD-PBE0": -1.63, "PBEsol": -1.37}, "easiest_top_over_the_lowest_state_in_the_perfect_crystal_eV": {"r²SCAN": 0.69, "HSE06": 0.76, "DD-PBE0": 0.7, "PBEsol": 0.59}, "easiest_direction_less_the_perfect_crystal_eV": {"r²SCAN": 1.83, "HSE06": 1.97, "DD-PBE0": 1.76, "PBEsol": 1.62}, "agreement": "The methods agree on the sign. In r²SCAN, HSE06, DD-PBE0 and PBEsol the migration barrier is higher along the boundary. They span 0.35 eV, or 18% of the largest.", "with_the_segregation_energy_counted": {"about": "That difference plus the segregation energy is the change in the activation energy of the flux that this defect carries, while it's dilute and in equilibrium with the perfect crystal. A strongly bound one soon fills its sites, and then gains less. Another defect may carry more.", "easiest_direction_less_the_perfect_crystal_eV": {"r²SCAN": 0.17, "HSE06": 0.15, "DD-PBE0": 0.13, "PBEsol": 0.24}, "agreement": "The methods agree on the sign. In r²SCAN, HSE06, DD-PBE0 and PBEsol that flux has a higher activation energy along the boundary. They span 0.11 eV, or 46% of the largest."}, "log10_rates": {"about": "The common logarithm of (kT/h) exp(−E/kT), per second, with that migration barrier as E. The prefactor is assumed, and entropies and correlation are left out, so it may be off by a few powers of ten. It's for a defect that is already there.", "at_400_C": {"easiest direction": {"r²SCAN": -4.4, "HSE06": -6.2, "DD-PBE0": -4.3, "PBEsol": -1.5, "spread": 4.7}, "perfect crystal": {"r²SCAN": 9.3, "HSE06": 8.6, "DD-PBE0": 8.9, "PBEsol": 10.6, "spread": 2.0}}, "at_1000_C": {"easiest direction": {"r²SCAN": 4.2, "HSE06": 3.2, "DD-PBE0": 4.2, "PBEsol": 5.7, "spread": 2.5}, "perfect crystal": {"r²SCAN": 11.4, "HSE06": 11.0, "DD-PBE0": 11.2, "PBEsol": 12.1, "spread": 1.1}}}}, "structures": {"of": "Ge in place of Si, with one Si vacancy, at the boundary, relaxed in r²SCAN", "cell_A": [[5.4442, 8.6081, 0.0], [-5.4442, 8.6081, 0.0], [0.0, 0.0, 31.271]], "boundary_at_z_A": 15.64, "symbols": "Si Si Si Si Si Si Si Si Si Si Si Si Si Si Si Si Si Si Si Si Si Si Si Si Si Si Si Si Si Si Si Si Si Si Si Si Si Si Si Si Si Si Si Si Si Si Si Si Si Si Si Si Si Si Si Si Si Si Si Si Si Si Si Si Si Si Si Si Si Si Si Si Si Si Si Si Si Si Si Si Si Si Si Si Si Si Si Si Si Si Si Si Si Si Si Si Si Si Si Si Si Si Si Si Si Si Si Si Si Si Si Si Si Si Si Si Si Si Si Si Si Si Si Si Si Si Si Si Si Si Si Si Si Si Si Si Si Si Si Si Si Si Ge", "lowest_form_A": [[4.72, 3.43, 0.38], [2.91, 1.88, 0.91], [3.71, 5.47, 0.99], [5.14, 7.25, 1.69], [1.07, 3.03, 1.89], [4.37, 7.33, 29.38], [0.31, 2.94, 29.58], [1.74, 1.17, 30.28], [2.53, 6.18, 30.36], [0.73, 7.73, 30.89], [4.72, 12.04, 0.38], [2.91, 10.48, 0.91], [3.71, 14.08, 0.99], [5.14, 15.86, 1.69], [1.07, 11.63, 1.89], [4.37, 15.94, 29.38], [0.31, 11.55, 29.58], [1.74, 9.77, 30.28], [2.53, 14.79, 30.36], [0.73, 16.34, 30.89], [3.82, 0.43, 2.57], [2.35, 4.78, 2.75], [1.02, 6.53, 3.52], [5.19, 2.09, 3.58], [2.44, 8.23, 4.33], [3.79, 3.86, 4.39], [5.13, 5.6, 5.28], [1.09, 1.3, 5.32], [3.77, 7.34, 6.1], [2.44, 3.04, 6.14], [1.05, 4.78, 6.94], [5.15, 0.42, 6.99], [2.4, 6.48, 7.83], [3.82, 2.18, 7.84], [5.16, 3.86, 8.82], [1.05, 8.17, 8.73], [2.43, 1.39, 9.55], [3.77, 5.63, 9.57], [1.13, 3.19, 10.37], [5.13, 7.33, 10.42], [3.72, 0.48, 11.29], [2.41, 4.93, 11.37], [5.04, 2.1, 12.42], [1.05, 6.71, 12.27], [2.49, 8.56, 13.12], [3.73, 3.95, 13.1], [1.05, 1.28, 13.69], [5.13, 5.65, 13.93], [3.79, 7.44, 14.67], [2.76, 2.53, 14.69], [0.73, 5.22, 16.0], [2.58, 6.72, 16.52], [1.7, 3.17, 16.64], [0.35, 1.36, 17.35], [4.42, 5.55, 17.47], [1.61, 8.18, 18.11], [3.12, 3.83, 18.34], [4.44, 2.05, 19.01], [0.27, 6.53, 19.16], [3.04, 0.38, 19.91], [1.67, 4.76, 19.97], [0.32, 3.01, 20.81], [4.35, 7.32, 20.87], [1.69, 1.28, 21.66], [3.01, 5.58, 21.72], [4.4, 3.84, 22.5], [0.3, 8.19, 22.58], [3.04, 2.15, 23.41], [1.64, 6.45, 23.43], [0.29, 4.71, 24.27], [4.39, 0.44, 24.31], [3.01, 7.32, 25.14], [1.68, 3.01, 25.17], [4.36, 5.58, 25.95], [0.32, 1.3, 26.03], [1.66, 8.15, 26.89], [3.01, 3.91, 26.93], [0.25, 6.39, 27.69], [4.42, 2.22, 27.75], [3.09, 0.47, 28.52], [1.62, 4.73, 28.7], [3.83, 9.04, 2.56], [2.34, 13.39, 2.75], [1.02, 15.13, 3.54], [5.19, 10.71, 3.58], [2.42, 16.84, 4.34], [3.78, 12.47, 4.39], [5.12, 14.23, 5.22], [1.1, 9.91, 5.31], [3.76, 15.95, 6.1], [2.43, 11.66, 6.16], [1.06, 13.36, 7.05], [5.14, 9.05, 7.01], [2.42, 15.11, 7.87], [3.78, 10.79, 7.87], [5.14, 12.55, 8.68], [1.06, 16.84, 8.74], [2.41, 9.9, 9.58], [3.76, 14.22, 9.62], [1.04, 11.52, 10.6], [5.11, 15.98, 10.48], [3.84, 9.11, 11.27], [2.42, 13.27, 11.35], [5.23, 10.88, 12.01], [0.99, 14.96, 12.11], [2.29, 16.72, 12.85], [3.84, 12.44, 13.07], [5.13, 14.3, 13.93], [3.7, 16.08, 14.57], [2.95, 10.71, 14.51], [4.83, 9.44, 15.28], [0.79, 13.76, 15.95], [2.57, 15.38, 16.5], [1.78, 11.65, 16.39], [0.32, 9.96, 17.12], [4.38, 14.2, 17.49], [1.64, 16.77, 18.18], [3.11, 12.39, 18.22], [4.41, 10.69, 19.11], [0.27, 15.11, 19.16], [2.99, 8.99, 19.9], [1.68, 13.32, 19.89], [0.32, 11.58, 20.76], [4.36, 15.92, 20.89], [1.67, 9.88, 21.67], [3.01, 14.16, 21.67], [4.39, 12.46, 22.54], [0.29, 16.8, 22.56], [3.03, 10.75, 23.42], [1.64, 15.05, 23.39], [0.29, 13.3, 24.25], [4.39, 9.05, 24.3], [3.0, 15.92, 25.11], [1.68, 11.62, 25.17], [4.35, 14.19, 25.96], [0.32, 9.9, 26.04], [1.66, 16.75, 26.88], [3.01, 12.52, 26.93], [0.25, 14.99, 27.69], [4.42, 10.82, 27.75], [3.1, 9.08, 28.52], [1.62, 13.34, 28.7], [4.69, 1.06, 14.87]], "top_of_the_easiest_route_A": [[4.72, 3.43, 0.38], [2.91, 1.88, 0.91], [3.71, 5.47, 0.99], [5.14, 7.25, 1.69], [1.07, 3.03, 1.89], [4.37, 7.33, 29.38], [0.31, 2.94, 29.58], [1.74, 1.17, 30.28], [2.53, 6.18, 30.36], [0.73, 7.73, 30.89], [4.72, 12.04, 0.38], [2.91, 10.48, 0.91], [3.71, 14.08, 0.99], [5.14, 15.86, 1.69], [1.07, 11.63, 1.89], [4.37, 15.94, 29.38], [0.31, 11.55, 29.58], [1.74, 9.77, 30.28], [2.53, 14.79, 30.36], [0.73, 16.34, 30.89], [3.82, 0.42, 2.56], [2.35, 4.77, 2.74], [1.02, 6.51, 3.51], [5.19, 2.08, 3.57], [2.44, 8.2, 4.32], [3.78, 3.84, 4.38], [5.13, 5.58, 5.23], [1.09, 1.27, 5.29], [3.77, 7.3, 6.07], [2.43, 3.01, 6.13], [1.04, 4.73, 6.95], [5.15, 0.38, 6.97], [2.4, 6.43, 7.81], [3.81, 2.12, 7.82], [5.16, 3.86, 8.67], [1.05, 8.13, 8.71], [2.45, 1.23, 9.52], [3.76, 5.56, 9.54], [1.1, 2.96, 10.35], [5.13, 7.27, 10.38], [3.78, 0.4, 11.29], [2.47, 4.61, 11.29], [5.24, 2.12, 12.1], [1.06, 6.3, 12.12], [2.54, 7.91, 12.9], [3.93, 3.9, 13.04], [1.07, 1.25, 13.77], [2.97, 2.45, 14.68], [4.74, 0.85, 15.22], [0.79, 5.27, 15.99], [2.66, 6.86, 16.48], [1.77, 3.19, 16.58], [0.33, 1.41, 17.31], [4.35, 5.67, 17.6], [1.65, 8.25, 18.15], [3.08, 3.88, 18.37], [4.43, 2.14, 19.13], [0.28, 6.58, 19.17], [3.03, 0.45, 19.96], [1.65, 4.81, 19.99], [0.3, 3.06, 20.82], [4.35, 7.39, 20.93], [1.66, 1.34, 21.7], [3.01, 5.63, 21.74], [4.39, 3.9, 22.55], [0.3, 8.24, 22.6], [3.03, 2.19, 23.44], [1.64, 6.49, 23.44], [0.29, 4.74, 24.29], [4.38, 0.48, 24.32], [3.01, 7.35, 25.15], [1.68, 3.05, 25.19], [4.35, 5.61, 25.97], [0.32, 1.32, 26.06], [1.65, 8.17, 26.9], [3.01, 3.93, 26.95], [0.26, 6.4, 27.7], [4.42, 2.23, 27.76], [3.1, 0.48, 28.53], [1.62, 4.74, 28.71], [3.82, 9.03, 2.56], [2.35, 13.38, 2.74], [1.02, 15.12, 3.52], [5.19, 10.68, 3.57], [2.44, 16.81, 4.33], [3.78, 12.44, 4.37], [5.13, 14.19, 5.22], [1.1, 9.87, 5.29], [3.77, 15.9, 6.08], [2.44, 11.6, 6.12], [1.06, 13.33, 6.94], [5.16, 8.99, 6.97], [2.43, 15.02, 7.83], [3.81, 10.73, 7.83], [5.14, 12.48, 8.7], [1.08, 16.73, 8.68], [2.43, 9.86, 9.53], [3.74, 14.16, 9.63], [1.09, 11.59, 10.37], [5.14, 15.87, 10.44], [3.81, 9.01, 11.25], [2.34, 13.29, 11.41], [5.18, 10.78, 12.07], [0.82, 14.97, 12.21], [2.28, 16.69, 12.89], [3.82, 12.42, 13.1], [1.18, 9.69, 13.76], [5.13, 14.24, 13.93], [3.7, 16.04, 14.62], [2.95, 10.92, 14.74], [4.73, 9.29, 15.3], [0.63, 13.99, 16.05], [2.55, 15.41, 16.55], [1.67, 11.84, 16.51], [0.3, 10.02, 17.3], [4.41, 14.24, 17.49], [1.64, 16.86, 18.21], [3.06, 12.51, 18.29], [4.4, 10.76, 19.09], [0.28, 15.21, 19.24], [3.01, 9.06, 19.93], [1.67, 13.42, 19.98], [0.33, 11.66, 20.83], [4.37, 15.98, 20.9], [1.68, 9.94, 21.7], [3.02, 14.24, 21.73], [4.39, 12.5, 22.56], [0.29, 16.86, 22.61], [3.03, 10.8, 23.45], [1.64, 15.1, 23.43], [0.29, 13.35, 24.28], [4.38, 9.09, 24.34], [3.01, 15.96, 25.14], [1.67, 11.65, 25.19], [4.35, 14.22, 25.97], [0.32, 9.93, 26.05], [1.66, 16.77, 26.9], [3.01, 12.54, 26.95], [0.26, 15.01, 27.7], [4.42, 10.84, 27.76], [3.1, 9.09, 28.53], [1.62, 13.35, 28.71], [4.43, 6.71, 14.28]]}, "notes_on_the_results": {"doubts": ["For Ge in place of Si, with one Si vacancy, at the boundary: in DD-PBE0, the program doubts its electronic state at its highest point along [001]."]}, "run_times": ["search for forms and paths on the learned potential PET-MAD, 3 runs (143 to 215 atoms): 3 to 3,099 s each on 16 vCPUs (AMD EPYC, Intel Xeon, Intel Xeon 6975P-C).", "r²SCAN relaxations of forms, paths and saddles in the DFT code, 64 runs (143 to 215 atoms): 102 to 5,167 s each on 8 vCPUs (AMD EPYC, Intel Xeon).", "search for forms and paths on the learned potential PET-MAD, 29 runs (143 to 215 atoms): 2 to 1,046 s each on 8 vCPUs (AMD EPYC, AMD EPYC 9755, Intel Xeon).", "r²SCAN relaxations of forms, paths and saddles in the DFT code, 27 runs (143 atoms): 9 to 85 s each on one H100.", "force constants on the learned potential PET-MAD, from which DFT's optimiser starts, 7 runs (143 atoms): 41 to 71 s each on 8 vCPUs (AMD EPYC 9755).", "r²SCAN single point, with a search for lower electronic states, in the DFT code, 18 runs (143 to 144 atoms): 180 to 1,922 s each on 8 vCPUs (AMD EPYC, AMD EPYC 9755, Intel Xeon).", "HSE06 stresses of the perfect crystal, for its lattice, in the DFT code (2 atoms): 7 s on 16 vCPUs (AMD EPYC).", "HSE06 single point, with a search for lower electronic states, in the DFT code, 9 runs (143 to 216 atoms): 19 to 71 s each on one H100.", "r²SCAN electronic permittivity of the perfect crystal (2 atoms): 3 s on 16 vCPUs (AMD EPYC).", "DD-PBE0 stresses of the perfect crystal, for its lattice, in the DFT code (2 atoms): 12 s on 16 vCPUs (AMD EPYC).", "DD-PBE0 single point, with a search for lower electronic states, in the DFT code, 7 runs (143 to 215 atoms): 20 to 65 s each on one H100.", "PBEsol stresses of the perfect crystal, for its lattice, in the DFT code (2 atoms): 3 s on 16 vCPUs (AMD EPYC).", "PBEsol single point, with a search for lower electronic states, in the DFT code, 10 runs (143 to 216 atoms): 134 to 806 s each on 8 vCPUs (AMD EPYC, AMD EPYC 9755, Intel Xeon).", "DD-PBE0 single point, with a search for lower electronic states, in the DFT code, 3 runs (144 to 216 atoms): 19 to 28 s each on one H200.", "r²SCAN band edges of the perfect crystal (2 atoms): 3 s on 16 vCPUs (AMD EPYC).", "HSE06 band edges of the perfect crystal (2 atoms): 5 s on 16 vCPUs (AMD EPYC).", "DD-PBE0 band edges of the perfect crystal (2 atoms): 5 s on 16 vCPUs (AMD EPYC).", "PBEsol band edges of the perfect crystal (2 atoms): 3 s on 16 vCPUs (AMD EPYC).", "r²SCAN relaxations of forms, paths and saddles in the DFT code (215 atoms): 4,975 s on 32 vCPUs (Intel Xeon).", "r²SCAN single point, with a search for lower electronic states, in the DFT code, 2 runs (215 to 216 atoms): 16 to 17 s each on one H200.", "r²SCAN single point, with a search for lower electronic states, in the DFT code, 4 runs (215 atoms): 15 to 79 s each on one H100.", "HSE06 single point, with a search for lower electronic states, in the DFT code (215 atoms): 29 s on one H200."]}